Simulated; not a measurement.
{"title": "Ordered monolayers of R–COOH (R = dodecyl) on bare α-Al₂O₃(0001)", "method": "Plane-wave PAW DFT in VASP 6.6.1, at 0 K with no vibrations. rev-vdW-DF2 relaxed the structures, and r²SCAN+rVV10, optB88-vdW and BEEF-vdW are single points on those. The three vdW-DFs use VASP's recommended PAW datasets at 500 eV, and r²SCAN+rVV10 harder ones at 600 eV. The single points have real-space projectors, a dipole correction and on a metal a finer mesh of k-points than the relaxations. Smearing is Gaussian, of 0.15 eV on a metal and otherwise 0.03, and energies are extrapolated to none. At each density, rigid molecules with extended chains were packed from random starts, the learned potential PET-MAD-S with D3 relaxed and varied the best of those, and DFT relaxed the lowest few. The free molecule is the lowest of up to four conformers, with its chain extended. A second search on the potential began from the lowest arrangements of the heads and their protons that it had found with ethyl tails.", "known_errors": "This kind of calculation missed our marks against measured monolayers, each of which was compared at its measured density, or else at the one with the lowest energy per molecule. For 33 layers the change of work function was off by 0.5 to 0.6 eV (69 to 87%, by the functional), mostly too negative, which is about as poor as guessing one value. Only 8 of those were measured from a clean face, and there rev-vdW-DF2 was off by 0.4 eV (56%). The tilts of 22 were off by 23° (109%), mostly too large. The thicknesses of 13 were off by 18%, and the densities of 18 by 19%, both mostly too small. The energies are unchecked. A second, harder search of 55 random layers found a packing over 0.1 eV lower for 3 of them, by up to 0.3 eV (16%). It moved their changes of work function, which depend strongly on the packing, by about 0.14 eV (12%) on average, and by up to 1.6 eV. Finer k-points moved 16 layers' energies by at most 0.02 eV (0.3% on average). The layer is a perfect crystal with at most three molecules in its cell, on a flat face. So small a cell can space the heads unevenly, which overstates a layer's crowding. A real layer has disordered chains, domains and pinholes, and may rebuild the face, as thiolates do on Cu, Ag and Au by binding adatoms. The search started from the stated form of the head, with acidic protons free to move, so another form may be lower. No barrier to forming the layer, or to its falling apart, was calculated. The energies leave out the entropy that a gas loses on binding, and any solvent, so they don't by themselves say which density forms. ", "face": {"name": "bare α-Al₂O₃(0001)", "made": "The slab was cut from the bulk crystal, with 4 Al–O₃–Al layers, of which the lowest is held. Its back is bare and relaxed. It keeps the lattice constants of r²SCAN+rVV10, and was relaxed again in each layer's own cell."}, "molecule": {"formula": "C₁₃H₂₆O₂", "smiles": "OC(=O)CCCCCCCCCCCC", "R": "dodecyl"}, "equation": "R–COOH → RCOO* + H*", "notation": "* marks what is on the face, and a negative energy is downhill from the clean face and the gas. The H* is on one of the face's anions. A tilt is from the face's normal, and the thickness runs from the clean face's highest atom to each molecule's highest, both other than H, and is averaged over the cell's molecules. The change of work function is that of the vacuum level over the face, against that under the slab. It leaves out band bending.", "layers": [{"molecules_per_nm²": 5.11, "area_per_molecule_Å²": 19.6, "molecules_in_the_cell": 1, "k_points": "4×4", "energy_of_the_equation_per_molecule_eV": {"rev-vdW-DF2": -3.04, "r²SCAN+rVV10": -3.18, "optB88-vdW": -3.6, "BEEF-vdW": -2.53}, "energy_per_area_in_rev-vdW-DF2_eV_per_nm²": -15.5, "change_of_work_function_eV": {"rev-vdW-DF2": -0.49, "r²SCAN+rVV10": -0.41, "optB88-vdW": -0.48, "BEEF-vdW": -0.37}, "tilt_of_each_tail_degrees": [31], "thickness_Å": 16.0, "gauche_bonds_within_the_cell's_tails": 0, "each_molecule's_bonds_to_the_face_Å": ["O–Al 1.79"], "packings_relaxed_with_the_potential": 232, "DFT's_other_packings_above_it_eV_per_molecule": [0.0, 0.07]}, {"molecules_per_nm²": 3.41, "area_per_molecule_Å²": 29.3, "molecules_in_the_cell": 2, "k_points": "3×3", "energy_of_the_equation_per_molecule_eV": {"rev-vdW-DF2": -3.22, "r²SCAN+rVV10": -3.31, "optB88-vdW": -3.75, "BEEF-vdW": -2.99}, "energy_per_area_in_rev-vdW-DF2_eV_per_nm²": -11.0, "change_of_work_function_eV": {"rev-vdW-DF2": -0.81, "r²SCAN+rVV10": -0.79, "optB88-vdW": -0.81, "BEEF-vdW": -0.74}, "tilt_of_each_tail_degrees": [52, 54], "thickness_Å": 12.1, "gauche_bonds_within_the_cell's_tails": 0, "each_molecule's_bonds_to_the_face_Å": ["O–Al 1.86, O–Al 1.86", "O–Al 1.81"], "packings_relaxed_with_the_potential": 476, "DFT's_other_packings_above_it_eV_per_molecule": [0.07, 0.11]}, {"molecules_per_nm²": 2.56, "area_per_molecule_Å²": 39.1, "molecules_in_the_cell": 1, "k_points": "2×4", "energy_of_the_equation_per_molecule_eV": {"rev-vdW-DF2": -3.14, "r²SCAN+rVV10": -3.15, "optB88-vdW": -3.67, "BEEF-vdW": -2.97}, "energy_per_area_in_rev-vdW-DF2_eV_per_nm²": -8.0, "change_of_work_function_eV": {"rev-vdW-DF2": -0.95, "r²SCAN+rVV10": -0.94, "optB88-vdW": -0.95, "BEEF-vdW": -0.91}, "tilt_of_each_tail_degrees": [61], "thickness_Å": 9.7, "gauche_bonds_within_the_cell's_tails": 0, "each_molecule's_bonds_to_the_face_Å": ["O–Al 1.87, O–Al 1.89"], "packings_relaxed_with_the_potential": 240, "DFT's_other_packings_above_it_eV_per_molecule": [0.09, 0.11, 0.21]}], "between_the_densities": {"molecules_per_nm²_with_the_lowest_energy_per_molecule": {"rev-vdW-DF2": 3.41, "r²SCAN+rVV10": 3.41, "optB88-vdW": 3.41, "BEEF-vdW": 3.41}, "one_density_is_within_0.05_eV_of_the_lowest_in_every_method": true, "energy_of_each_added_molecule_eV": {"from 2.56 to 3.41 per nm²": {"rev-vdW-DF2": -3.5, "r²SCAN+rVV10": -3.8, "optB88-vdW": -4.0, "BEEF-vdW": -3.0}, "from 3.41 to 5.11 per nm²": {"rev-vdW-DF2": -2.7, "r²SCAN+rVV10": -2.9, "optB88-vdW": -3.3, "BEEF-vdW": -1.6}}, "note": "An added molecule's energy is a small difference between two layers, which magnifies their errors several times."}, "structure_of_one_layer": {"molecules_per_nm²": 5.11, "cell_Å": [[4.491, -1.556, 0.0], [-0.898, 4.668, 0.0], [0.0, 0.0, 42.0]], "atoms_Å": ["Al 0.00 0.00 1.00 held", "O 2.92 -0.97 1.14 held", "O 3.87 1.45 1.14 held", "O 1.30 1.07 1.14 held", "Al 0.90 2.59 2.00 held", "Al 2.70 0.52 2.30", "O 0.62 4.04 3.30", "O -0.22 1.62 3.31", "O 2.30 2.12 3.29", "Al -0.00 -0.01 4.18", "Al 0.89 2.60 4.64", "O -0.64 3.24 5.51", "O 1.15 0.97 5.49", "O 2.21 3.57 5.52", "Al 2.71 0.50 6.45", "Al 0.04 0.06 6.78", "O 2.47 2.07 7.82", "O 1.55 -0.38 7.64", "O 4.13 0.06 7.60", "Al 0.83 2.69 8.28", "O -1.50 2.59 10.12", "C -0.40 2.33 10.64", "O 0.75 2.60 10.06", "C -0.32 1.64 11.98", "C -1.61 1.71 12.78", "C -1.50 1.02 14.14", "C -2.78 1.11 14.96", "C -2.69 0.45 16.33", "C -3.97 0.54 17.15", "C -3.86 -0.11 18.53", "C -5.13 -0.00 19.37", "C -4.99 -0.65 20.75", "C -6.24 -0.54 21.61", "C -6.08 -1.19 22.99", "C -7.31 -1.05 23.88", "H -0.04 0.59 11.76", "H 0.54 2.06 12.53", "H -1.89 2.77 12.92", "H -2.42 1.25 12.19", "H -0.67 1.47 14.72", "H -1.22 -0.04 14.01", "H -3.61 0.65 14.39", "H -3.06 2.17 15.09", "H -2.41 -0.62 16.21", "H -1.86 0.90 16.91", "H -4.80 0.07 16.59", "H -4.25 1.61 17.26", "H -3.02 0.36 19.08", "H -3.59 -1.17 18.41", "H -5.40 1.06 19.49", "H -5.97 -0.47 18.83", "H -4.14 -0.19 21.28", "H -4.72 -1.72 20.63", "H -6.51 0.52 21.73", "H -7.10 -1.01 21.09", "H -5.84 -2.26 22.86", "H -5.20 -0.74 23.50", "H -7.17 -1.55 24.85", "H -8.20 -1.48 23.39", "H -7.53 0.01 24.08", "H 2.80 1.63 8.71"]}, "run_times": ["rev-vdW-DF2 relaxation of a molecule in VASP, with the learned potential PET-MAD-S choosing the steps, 2 runs (41 atoms): 335 to 336 s each on 32 vCPUs (AMD EPYC).", "single points of a molecule in VASP, in rev-vdW-DF2, optB88-vdW, BEEF-vdW (41 atoms): 373 s on 32 vCPUs (AMD EPYC).", "single points of a molecule in VASP, in r²SCAN+rVV10 (41 atoms): 443 s on 32 vCPUs (AMD EPYC).", "search over packings with the learned potential PET-MAD-S and D3, 12 runs (31 to 81 atoms): 130 to 481 s each on 16 vCPUs (AMD EPYC, Intel Xeon).", "rev-vdW-DF2 relaxation in VASP, with the learned potential PET-MAD-S choosing the steps, 12 runs (60 to 142 atoms): 383 to 1,156 s each on 32 vCPUs (AMD EPYC, Intel Xeon).", "rev-vdW-DF2 relaxation in VASP, with the learned potential PET-MAD-S choosing the steps, 4 runs (20 to 40 atoms): 443 to 867 s each on 16 vCPUs (AMD EPYC).", "single points in VASP, in rev-vdW-DF2, optB88-vdW, BEEF-vdW, 4 runs (60 to 142 atoms): 335 to 764 s each on 32 vCPUs (AMD EPYC, Intel Xeon).", "single points in VASP, in r²SCAN+rVV10, 6 runs (20 to 142 atoms): 375 to 1,714 s each on 32 vCPUs (AMD EPYC, Intel Xeon).", "single points in VASP, in rev-vdW-DF2, with spin, 3 runs (61 to 142 atoms): 250 to 1,125 s each on 32 vCPUs (AMD EPYC, Intel Xeon).", "single points in VASP, in rev-vdW-DF2, optB88-vdW, BEEF-vdW, 2 runs (20 to 40 atoms): 427 to 728 s each on 16 vCPUs (AMD EPYC).", "search over packings with the learned potential PET-MAD-S and D3, 6 runs (82 to 142 atoms): 682 to 2,470 s each on 32 vCPUs (AMD EPYC)."]}